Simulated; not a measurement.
{"property": "migration barrier, by several methods", "host": "InP", "host_structure": "zinc-blende", "defect": "interstitial S", "charge": 0, "unpaired_electrons": 0, "definition": "The highest point of the lowest path that was found on which the guest can travel without end in at least one direction, counted from the defect's lowest form (a form is a relaxed local minimum), at a fixed charge and spin. As for diffusion in equilibrium, the path needn't pass through that form, though a guest that starts there has to get out of it first. The guest may take a host atom's site while that atom stays beside it (within 3.3 Å for the lowest form, unless the path has a lower one, and about 4.7 Å on the way, or 0.3 Å more in the larger cell). It leaves out the energy to form the defect, and any trapping at others. That path is r²SCAN's, for travel in all three dimensions. A rough first look in r²SCAN tried the charges +2, 0 and −2. This one was taken as the lowest of those over part of the gap. It needn't be the stable one at a given Fermi level.", "in_every_method": "The structures are r²SCAN's, in fixed supercells on the host's r²SCAN lattice, and the other methods' values are at those. A method shares the doubts of those that it builds on. There is no zero-point, thermal or spin–orbit term, and the two functionals have no added dispersion term. The values are for supercells with no spin polarisation, and a state with opposite moments on two parts of the defect can be lower.", "check_against_measurements": "The measured barriers were of guests and vacancies, mostly in silicon, all under 2.1 eV, and none of a halogen. RPA+ and CCSD(T) came no nearer than r²SCAN. The search can miss a lower form or path, which no later method would mend, and a measured barrier can include trapping or be along a harder direction.", "methods": [{"method": "r²SCAN", "program": "dft", "how": "Plane-wave PAW DFT, on the host's r²SCAN lattice, with the supercell fixed and all atoms free. Forms were relaxed from many starts and joined by climbing-image elastic bands, in r²SCAN at 420 eV, in 64 sites with 2×2×2 k-points. The search then went on from its low forms and hops in 216 sites with one mean-value k-point. In all it took 72 relaxations and 34 bands in r²SCAN. r²SCAN's barrier is from single points on the deciding structures, at 520 eV with 2×2×2 k-points. Those runs were made earlier, and aren't among the times below.", "known_error": "It missed 20 measured barriers in covalent semiconductors by 0.11 eV on average (at worst 0.75 too low).", "barrier_eV": 0.91}, {"method": "HSE06", "program": "dft", "how": "r²SCAN's value, plus the change from r²SCAN to HSE06 in self-consistent single points, in 64 sites at 520 eV with 2×2×2 k-points.", "known_error": "It missed 20 measured barriers in covalent semiconductors by 0.14 eV on average (at worst 0.76 too low).", "barrier_eV": 0.97}, {"method": "RPA+ on r²SCAN's orbitals", "program": "dft", "how": "r²SCAN's value, plus the change from r²SCAN to exact exchange with random-phase correlation and a local short-range correction, evaluated once on r²SCAN's orbitals. That is for the whole cell of 64 sites at 500 eV, without the cores' correlation, at the one k-point (½, ½, 0).", "known_error": "It missed 19 measured barriers in covalent semiconductors by 0.11 eV on average (at worst 0.78 too low). Another k-point moved its change by up to 0.24 eV in a test with a small gap, and by 0.03 or less in four others.", "barrier_eV": 0.99, "each_run_with_its_scf": ["20.0 minutes on 32 vCPUs, with 20 GiB", "19.1 minutes on 32 vCPUs, with 20 GiB"]}, {"method": "RPA+ on HSE06's orbitals", "program": "dft", "how": "HSE06's value, plus the change from HSE06 to exact exchange with random-phase correlation and a local short-range correction, evaluated once on HSE06's orbitals. That is for the whole cell of 64 sites at 500 eV, without the cores' correlation, at the one k-point (½, ½, 0).", "known_error": "It missed 20 measured barriers in covalent semiconductors by 0.11 eV on average (at worst 0.77 too low). Other k-points moved its change by up to 0.05 eV in five hops in Si and Ge.", "barrier_eV": 0.98, "each_run_with_its_scf": ["28.8 minutes on 32 vCPUs, with 28 GiB", "23.6 minutes on 32 vCPUs, with 28 GiB"]}, {"method": "CCSD(T) embedded in RPA+", "program": "dft", "how": "The value in RPA+ on HSE06's orbitals, plus the change when coupled cluster with singles, doubles and perturbative triples replaces it for 78 electrons on and around 1 S, 4 P and 4 In, in the same cell and at the same k-point. It keeps about 8 to 11 virtual natural orbitals for each occupied one, with an MP2 correction for more. The rest of the crystal stays in RPA+.", "known_error": "It missed 20 measured barriers in covalent semiconductors by 0.11 eV on average (at worst 0.73 too low). A larger region or more virtual orbitals moved it by up to 0.03 eV in five simple closed-shell hops.", "barrier_eV": 1.02, "each_run_with_its_scf_and_rpa": ["82.6 minutes on 60 vCPUs, with 53 GiB", "96.5 minutes on 60 vCPUs, with 53 GiB"]}], "warnings_in_those_runs": {"correlation_precision": "With these settings, the correlated method runs partly below double precision."}, "structures": {"about": "r²SCAN's places in the smaller cell, in Å, of the atoms near the change, at the minimum and then at the saddle, where like atoms are paired by nearness. The saddle needn't lie beside the minimum, so the arrows needn't show a single hop, and an atom's periodic image may be nearer to the guest than the place that is shown. A star marks CCSD(T)'s region.", "unit_cell_ang": [[5.907, 0.0, 0.0], [0.0, 5.907, 0.0], [0.0, 0.0, 5.907]], "supercell_ang": [[0.0, 0.0, 11.814], [11.814, 0.0, 0.0], [0.0, 11.814, 0.0]], "atoms": ["S* 0.00 0.00 0.00 → -0.14 -0.38 0.42", "P* 0.16 1.50 -1.46 → -0.10 1.31 -1.27", "In* -2.14 -0.74 0.79 → -2.48 -0.38 0.42", "P* -0.37 -2.08 2.11 → -0.10 -2.07 2.11", "P* -3.33 1.12 1.97 → -3.44 1.21 2.01", "P* -3.34 -1.93 -1.07 → -3.44 -1.98 -1.17", "In* -1.83 2.60 -2.56 → -1.80 2.62 -2.58", "In* 1.37 -0.36 -2.74 → 1.25 -0.34 -2.61", "In* 1.37 2.78 0.39 → 1.25 2.64 0.38"]}, "run_times": ["r²SCAN single point, in the DFT code, 2 runs (65 atoms): 29 to 32 s each on 16 vCPUs (AMD EPYC).", "HSE06 single point, in the DFT code, 2 runs (65 atoms): 145 to 147 s each on 16 vCPUs (AMD EPYC).", "RPA+ single point on r²SCAN's orbitals, in the DFT code, 2 runs (65 atoms): 1,148 to 1,203 s each on 32 vCPUs (AMD EPYC).", "RPA+ single point on HSE06's orbitals, in the DFT code, 2 runs (65 atoms): 1,417 to 1,730 s each on 32 vCPUs (AMD EPYC).", "CCSD(T) within RPA+ single point on HSE06's orbitals, in the DFT code, with no result, 2 runs (65 atoms): 2,367 to 2,573 s each on 32 vCPUs (AMD EPYC).", "CCSD(T) within RPA+ single point on HSE06's orbitals, in the DFT code, 2 runs (65 atoms): 4,957 to 5,789 s each on 60 vCPUs (Intel Xeon)."]}